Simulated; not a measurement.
{"formula": "Mn3As7", "space_group": "Im-3m", "property": "magnetic ground state among collinear orders", "method": {"name": "r²SCAN", "program": "dft", "known_error": "On metals of V to Ni other than oxides and halides in our tests, it told rightly whether a magnet has a net moment or is an antiferromagnet in 82 of 96, made strong magnets' net moments 14% too large on average, and gave moments to 13 of 22 that have no magnetic order. Its competing phases and elements may have used any of our builds. Put on one zero, their energies agreed within 0.13 meV per atom in nine of ten, but about one magnetic run in fifty ended in another state."}, "notes": ["The moments are spins alone, and a site's is that within a sphere whose radius is about 0.4 of its atom's shortest bond.", "A label such as As2 counts that element's sites, in the structure's order.", "Plain r²SCAN's moments in the antiferromagnetic metals that we tested were about right where the measured ones are large, but 1 to 2 μB too high where those are about 2 μB or less. Plain r²SCAN also gives moments, small or large, to many metals that have no magnetic order."], "caution": "Some of these results are doubtful; see the notes after them.", "structure": {"cell": {"a": 8.608}, "sites": [["Mn", "12e", 0.3401, 0, 0], ["As", "12d", 0.25, 0, 0.5], ["As", "16f", 0.1634, 0.1634, 0.1634]], "relaxed_in": "r²SCAN", "starting_structure": "a guess, made by putting other elements into another crystal's structure, and relaxing or resizing it with learned potentials"}, "values": {"magnetic_order": "antiferromagnetic", "kind_of_order_is_decided_in_this_method": true, "net_moment_μB_per_formula_unit": 0.0, "site_moments_μB": {"Mn": [2.18, -2.18], "As2": [0.16, -0.16, 0.05, -0.05]}, "list_of_orders": [{"order": "the ground state's order (spins opposed in all of the Mn–Mn pairs at 2.75 Å, half at 4.14 Å and none at 6.28 Å)", "energy_meV_per_magnetic_atom": -282}, {"order": "spins opposed in all of the Mn–Mn pairs at 2.75 Å, 2/3 at 4.14 Å and half at 6.28 Å", "energy_meV_per_magnetic_atom": -271}, {"order": "spins opposed in all of the Mn–Mn pairs at 2.75 Å, half at 4.14 Å and all at 6.28 Å", "energy_meV_per_magnetic_atom": -267}, {"order": "spins opposed in none of the Mn–Mn pairs at 2.75 Å, 2/3 at 4.14 Å and all at 6.28 Å", "energy_meV_per_magnetic_atom": -248}, {"order": "parallel spins", "energy_meV_per_magnetic_atom": 0}]}, "ground_state": {"method": "r²SCAN", "program": "dft", "energy_above_hull_meV_per_atom": 282}, "notes_on_the_results": {"notes": ["By their coarse meshes of k-points, the list's energies can be several meV off.", "Spins are opposed in all of the Mn–Mn pairs at 2.75 Å.", "This is the lowest state found from 28 collinear starts. The list's distances and energies, per Mn, are from rougher runs with fewer k-points, on one structure close to the final one. With the two compared states relaxed and with the full k-points, this state lies 60 meV per Mn below parallel spins. The list leaves out further states, from −242 up.", "By our own fit to the orders' energies, the couplings compete. So a non-collinear order, which this search leaves out, may be lower.", "In its magnetic order, a distortion shifts atoms by up to 0.04 Å, which is averaged out in the structure that is given."]}}